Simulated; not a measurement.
{"formula": "LuGaTeO6", "space_group": "P312", "property": "Bader charges", "method": {"name": "r²SCAN, with Bader's analysis of the density", "program": "our DFT code", "known_error": "In our tests on over 100 crystals, our DFT code's and VASP's mean charges of an element differed by 0.01 e in the median, and by about 0.3 e at most, in perchlorates, where our DFT code's match a calculation with all the electrons."}, "notes": ["A Bader charge is not an oxidation state: in a salt it's usually smaller, and in an alloy it also counts how the atoms share the space.", "Our own script averages the atoms' charges, and gives any maximum of the density on a bond between two like atoms of a non-metal or metalloid to those atoms.", "The values leave out spin–orbit coupling.", "The remaining notes are on the crystal's structure and ground state.", "The gap in r²SCAN is typically 20 to 30% too narrow, by our tests."], "values": {"mean_charges_e": {"Lu": 2.33, "Ga": 2.02, "Te": 3.46, "O": -1.3}, "mean_basin_volumes_Å3": {"Lu": 12.2, "Ga": 6.9, "Te": 8.3, "O": 13.3}}, "structure": {"cell": {"a": 5.082, "c": 4.784}, "sites": [["Lu", "1a", 0, 0, 0], ["Ga", "1d", "1/3", "2/3", 0.5], ["Te", "1f", "2/3", "1/3", 0.5], ["O", "6l", 0.3625, 0.0082, 0.2766]], "relaxed_in": "r²SCAN", "starting_structure": "a guess, made by putting other elements into another crystal's structure, and relaxing or resizing it with learned potentials"}, "ground_state": {"method": "r²SCAN", "program": "our DFT code", "energy_above_hull_meV_per_atom": 0, "magnetic_order": "none"}, "run_times": {"this_property": ["Our DFT code, r²SCAN single point with Bader charges (9 atoms, 8×8×8 k-mesh): 21 s on 4 vCPUs (Intel Xeon)."]}}